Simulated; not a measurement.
{"formula": "HfAgZn2", "space_group": "Cmcm", "property": "Bader charges", "method": {"name": "r²SCAN, with Bader's analysis of the density", "program": "our DFT code", "known_error": "In our tests on over 100 crystals, our DFT code's and VASP's mean charges of an element differed by 0.01 e in the median, and by about 0.3 e at most, in perchlorates, where our DFT code's match a calculation with all the electrons."}, "notes": ["A Bader charge is not an oxidation state: in a salt it's usually smaller, and in an alloy it also counts how the atoms share the space.", "Our own script averages the atoms' charges, and gives any maximum of the density on a bond between two like atoms of a non-metal or metalloid to those atoms.", "Electrons between the atoms, as in an electride, count as an atom's unless the density has a maximum there.", "The values leave out spin–orbit coupling."], "structure": {"cell": {"a": 4.286, "b": 9.923, "c": 6.281}, "sites": [["Hf", "4c", 0, 0.0816, 0.25], ["Ag", "4c", 0, 0.7945, 0.25], ["Zn", "8f", 0, 0.3811, 0.0514]], "relaxed_in": "r²SCAN", "starting_structure": "a guess, made by putting other elements into a known structure and scaling its cell"}, "values": {"mean_charges_e": {"Hf": 1.53, "Ag": -0.96, "Zn": -0.28}, "mean_basin_volumes_Å3": {"Hf": 16.0, "Ag": 20.1, "Zn": 15.4}}, "ground_state": {"method": "r²SCAN", "program": "our DFT code", "energy_above_hull_meV_per_atom": 127, "magnetic_order": "none"}, "run_times": {"this_property": ["Our DFT code, r²SCAN single point with Bader charges (8 atoms, 648 k-points): 41 s on 4 vCPUs (AMD EPYC)."]}}